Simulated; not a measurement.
{"property": "nucleation of a metal on a surface: a small cluster, flat against heaped", "metal": "Ag", "atoms": 4, "substrate": "bare WC(0001), ending in W", "series": ["Ag clusters on bare WC(0001), ending in W, by the number of atoms", "Clusters of 4 atoms on bare WC(0001), ending in W, by the metal", "Clusters of 4 Ag atoms, by the substrate"], "slab": "The slab was cut from the bulk crystal, with 7 atomic layers, and W outermost on both sides. The lowest 3 are held at the bulk's places. Its cell has 84 atoms.", "method": "Plane-wave PAW DFT, with a dipole correction, a 3×3 k-mesh and 0.15 eV of Gaussian smearing, from which the energies are extrapolated to none. r²SCAN+rVV10 (cutoff 450 eV) chose the structures. RPBE (420 eV) and PBEsol (420 eV) relaxed those again wherever they give a value, with no wider search. All are on r²SCAN+rVV10's lattice. In the DFT code each final energy had a search for lower electronic states with collinear spins, which doesn't try every magnetic order. There is no spin–orbit, zero-point or thermal term, and no vibrations were calculated. The free atom is in each method's lowest state, which needn't be the real atom's.", "search": "The learned potentials PET-MAD-S v1.6.0 and PET-OMat-S v1.0.0 (with D3) and a third one relaxed 450 random, grown and altered starts, and any that split or came within 4.3 Å of its periodic image was dropped. r²SCAN+rVV10 at 450 eV on a 2×2 k-mesh shifted off Γ began to relax 20 of their low structures, and went on with 4, of which 3 had the full settings. A potential also chose some of the relaxations' steps, but every structure here ends on DFT's own forces (at most 0.06 eV/Å, or 0.08 in the other relaxed methods).", "definitions": "A cluster is heaped if an atom sits on top of others, or stands over 1.2 Å above one and clearly further from the slab, so an upright one counts. Any other is called flat, and can be tilted, puckered or even three-dimensional. Either may be a saddle. One under which a bond of the slab has parted counts apart, as reacted. Reactions, alloying and defects weren't searched for. But for their difference, the energies are of the lower of flat and heaped, and a positive binding is a gain.", "known_errors": "This method missed our own marks against measurements. In r²SCAN+rVV10, dimers' binding on metals had a median error of 47% (0.09 eV; always guessing the measured median gives 34%), too strong in 6 of 14, with the right sign in 10 of 11 changes over 0.1 eV. Lone atoms' binding, nearly all on metals, had a median error of 26% (0.53 eV; always guessing the measured median gives 15%), too strong in 21 of 26, with the right sign in 48 of 62 changes over 0.1 eV. Whether the flat cluster of six is the lower gave the observed wetting in 50 of 59 pairs, and wrongly said 'wets' in 9 and 'does not wet' in 0, while guessing that metals alone are wetted gets 50. No nitride, silica or passivated face was among these. A search of twice the effort from another seed, on 25 random pairs of this sort, ended over 0.1 eV lower for 8 of 129 structures and as much higher for 1 (by at most 1.2 eV, or 11% of that one's binding against free atoms). It found 6 forms that the first hadn't, and missed 3. With a denser mesh (and a metal one layer thicker) or a wider sheet, the binding per atom of 12 clusters of four against free atoms moved by at most 0.09 eV (2%). Heaped less flat moved by at most 0.11 eV (10% of its mean size), but for one case whose new search missed the lowest heap, by 2.0 eV.", "doubts": ["Some of these results are doubtful; see the notes after them."], "energies_eV": {"heaped less flat, for the whole cluster (positive if flat is lower)": {"r²SCAN+rVV10": 0.62, "RPBE": 0.28, "PBEsol": 0.67}, "binding per atom, against lone adatoms": {"r²SCAN+rVV10": 0.02, "RPBE": -0.03, "PBEsol": 0.1}, "binding of the last atom, against a lone adatom": {"r²SCAN+rVV10": 0.12, "RPBE": 0.0, "PBEsol": 0.2}, "energy per atom over the bulk metal": {"r²SCAN+rVV10": 0.04, "RPBE": -0.14, "PBEsol": -0.03}, "binding per atom, against free atoms": {"r²SCAN+rVV10": 3.13, "RPBE": 2.15, "PBEsol": 3.12}, "binding against two clusters, of 2 and 2 atoms": {"r²SCAN+rVV10": 0.34, "RPBE": 0.19, "PBEsol": 0.45}}, "agreement_on_the_sign": {"heaped less flat, for the whole cluster (positive if flat is lower)": "all 3 methods agree", "binding per atom, against lone adatoms": "too close to tell, as a value is within 0.04 eV of zero"}, "structures_in_r²SCAN+rVV10": {"surface_cell_ang": [[10.07, 0.0], [-5.04, 8.72]], "flat": {"shape": "planar", "raised_atoms": 0, "distances_between_neighbours_ang": [2.82, 2.83, 2.83, 2.89, 2.89], "each_atom's_nearest_in_the_slab_ang": ["W 2.75, W 2.88, W 2.89", "W 2.74, W 2.87, W 2.87", "W 2.75, W 2.88, W 2.89", "W 2.78, W 2.78, W 2.81"], "heights_over_the_clean_slab's_highest_atom_but_H_ang": [2.3, 2.29, 2.3, 2.21], "largest_move_of_a_slab_atom_but_H_ang": 0.09, "bader_charge_e": -0.91, "atoms'_Hirshfeld_moments_muB": [0.0, 0.0, 0.0, 0.0], "moment_of_the_cell_muB": 0.0, "work_function_eV": 3.97, "binding_within_the_cluster_lifted_off_and_frozen_eV": 4.73, "binding_of_that_frozen_cluster_to_the_slab_eV": 7.79, "distance_to_its_periodic_image_ang": 5.1, "atoms_from_its_middle_ang": ["Ag 1.21 -0.72 0.02", "Ag -1.23 -2.14 0.02", "Ag -1.23 0.69 0.02", "Ag 1.25 2.17 -0.07"], "nearest_slab_atoms_ang": ["W -0.42 -0.73 -2.18", "W -0.45 2.24 -2.27", "W 2.16 0.73 -2.27", "W 2.12 3.68 -2.27", "W -0.40 -3.64 -2.28", "W -2.95 -2.17 -2.28", "W -2.97 0.75 -2.28", "W 2.13 -2.19 -2.28"]}, "heaped": {"shape": "three-dimensional", "raised_atoms": 1, "distances_between_neighbours_ang": [2.73, 2.73, 2.73, 2.91, 2.91, 2.91], "each_atom's_nearest_in_the_slab_ang": ["W 4.37", "W 2.78, W 2.84, W 2.84", "W 2.78, W 2.84, W 2.84", "W 2.78, W 2.84, W 2.84"], "heights_over_the_clean_slab's_highest_atom_but_H_ang": [4.42, 2.26, 2.26, 2.26], "largest_move_of_a_slab_atom_but_H_ang": 0.05, "bader_charge_e": -0.69, "atoms'_Hirshfeld_moments_muB": [0.0, 0.0, 0.0, 0.0], "moment_of_the_cell_muB": 0.0, "work_function_eV": 3.78, "binding_within_the_cluster_lifted_off_and_frozen_eV": 4.12, "binding_of_that_frozen_cluster_to_the_slab_eV": 7.77, "distance_to_its_periodic_image_ang": 7.7, "atoms_from_its_middle_ang": ["Ag 0.00 0.00 1.62", "Ag 1.68 0.00 -0.54", "Ag -0.84 1.46 -0.54", "Ag -0.84 -1.45 -0.54"], "nearest_slab_atoms_ang": ["W 0.00 0.00 -2.75", "W 0.01 2.94 -2.80", "W -2.56 -1.46 -2.80", "W 2.54 -1.48 -2.80", "W 2.54 1.48 -2.80", "W 0.01 -2.94 -2.80", "W -2.56 1.46 -2.80"]}}, "lone_adatom": {"binding_against_the_free_atom_eV": {"r²SCAN+rVV10": 3.11, "RPBE": 2.18, "PBEsol": 3.02}, "in_r²SCAN+rVV10": {"each_atom's_nearest_in_the_slab_ang": ["W 2.77, W 2.77, W 2.77"], "heights_over_the_clean_slab's_highest_atom_but_H_ang": [2.17], "largest_move_of_a_slab_atom_but_H_ang": 0.05, "bader_charge_e": -0.19, "atoms'_Hirshfeld_moments_muB": [0.0], "moment_of_the_cell_muB": 0.0, "work_function_eV": 4.34}}, "free_atom's_unpaired_electrons": {"r²SCAN+rVV10": 1.0, "RPBE": 1.0, "PBEsol": 1.0}, "bulk_metal_cohesive_energy_eV": {"r²SCAN+rVV10": 3.17, "RPBE": 2.02, "PBEsol": 3.09}, "clean_slab_in_r²SCAN+rVV10": {"work_function_eV": 5.18}, "other_runs": "Those of the lone adatom, the clean slab and the other references are in this pair's record of two atoms, and each smaller cluster's in its own.", "notes_on_the_results": {"doubts": ["With 4 Ag a learned potential gave a lower structure that came too near its periodic image, such as an endless chain, so a larger cell may hold a lower and longer shape."]}, "run_times": ["relaxations with a learned potential, and not DFT, 5 runs (88 atoms): 1 to 8 s each on one shared H100.", "search for a cluster's structures on the learned potential PET-MAD-S v1.6.0 (88 atoms): 412 s on 8 vCPUs (AMD EPYC).", "search for a cluster's structures on the learned potential PET-OMat-S v1.0.0 (88 atoms): 160 s on 8 vCPUs (Intel Xeon).", "r²SCAN+rVV10 points of a first look at a cluster, in the DFT code, 9 runs (88 atoms): 79 to 133 s each on 8 vCPUs (AMD EPYC, AMD EPYC 9755, Intel Xeon).", "r²SCAN+rVV10 points of a first look at a cluster (first steps chosen on PET-OMat-S v1.0.0, corrected to them), in the DFT code, 5 runs (88 atoms): 73 to 89 s each on 8 vCPUs (AMD EPYC, Intel Xeon).", "r²SCAN+rVV10 points of a first look at a cluster (first steps chosen on PET-MAD-S v1.6.0, corrected to them), in the DFT code, 6 runs (88 atoms): 67 to 276 s each on 8 vCPUs (AMD EPYC, AMD EPYC 9755, Intel Xeon).", "r²SCAN+rVV10 points that relax a cluster (first steps chosen on PET-MAD-S v1.6.0, corrected to them), in the DFT code (88 atoms): 133 s on 8 vCPUs (AMD EPYC 9755).", "r²SCAN+rVV10 points that relax a cluster, with the search for lower states (first steps chosen on PET-OMat-S v1.0.0, corrected to them), in the DFT code (88 atoms): 512 s on 16 vCPUs (AMD EPYC).", "r²SCAN+rVV10 points that relax a cluster, with the search for lower states (first steps chosen on PET-MAD-S v1.6.0, corrected to them), in the DFT code (88 atoms): 478 s on 16 vCPUs (AMD EPYC).", "r²SCAN+rVV10 points that relax a cluster, with the search for lower states, in the DFT code (88 atoms): 1,100 s on 16 vCPUs (Intel Xeon).", "RPBE points that relax a cluster, with the search for lower states (first steps chosen on PET-OMat-S v1.0.0, corrected to them), in the DFT code (88 atoms): 266 s on 16 vCPUs (AMD EPYC).", "PBEsol points that relax a cluster, with the search for lower states (first steps chosen on PET-OMat-S v1.0.0, corrected to them), in the DFT code (88 atoms): 423 s on 16 vCPUs (AMD EPYC 9755).", "r²SCAN+rVV10 single points of a cluster lifted off its slab, with the search for lower states, in the DFT code, 2 runs (4 atoms): 38 to 76 s each on 8 vCPUs (AMD EPYC, AMD EPYC 9755).", "RPBE points that relax a cluster, with the search for lower states (first steps chosen on PET-MAD-S v1.6.0, corrected to them), in the DFT code (88 atoms): 333 s on 16 vCPUs (AMD EPYC 9755).", "PBEsol points that relax a cluster, with the search for lower states (first steps chosen on PET-MAD-S v1.6.0, corrected to them), in the DFT code (88 atoms): 545 s on 16 vCPUs (Intel Xeon)."]}